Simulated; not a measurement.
{"reaction": "Ru(C2H5)Cp(CO)2 + SiH4 → Ru(SiH3)Cp(CO)2 + C2H6", "what": "Silylation in the gas: the SiH3 of SiH4 takes the place of C2H5 on Ru, and that leaves with its H.", "abbreviations": {"Cp": "cyclopentadienyl, C5H5"}, "about": "One reaction of two uncharged molecules in the gas. The first is a precursor for atomic layer or chemical vapour deposition, a fragment of one or the product of its earlier exchanges, and the other a co-reactant, etchant, by-product or radical that it may meet. Such reactions run where doses overlap, and are only analogues of those on a surface. The reaction was listed by rule, so the same pair may react faster in another way, and its molecules may never have been made. Each is taken as a monomer, though some, such as BH3 and many of Al's, dimerise. Formulas show which atoms are joined, and no multiple bonds.", "method": {"program": "PySCF 2.15.1, in Gaussian basis sets with density fitting. Elements beyond Kr have scalar-relativistic core potentials, and lighter ones no relativity.", "search": "The learned potential OrbMol-v2 searched each molecule's shapes, conformers and spins. It sought the path from random guesses with the bonds half made, and by drawing the free molecules together, and followed each saddle down on both sides. Isomers of one complex are taken to interconvert freely.", "structures": "The lowest few forms of each molecule and the lowest path's saddles were relaxed in ωB97X-D3(BJ), in def2-TZVP with def2-SVP on C and H. So were that path's intermediates, and the reactants' complex and the deepest one where the potential binds them by over 34 kJ/mol, in one whole spin. That functional also gave the harmonic vibrations (by finite differences), the dipoles, the Mayer bond orders and the Hirshfeld charges, whose free atoms are spherical, spin-restricted Hartree–Fock ones.", "energies": "Single points on those structures in def2-TZVPD, with no counterpoise correction. ωB97M-V is the main method, and each molecule has the spin that is lowest in it. Open shells are unrestricted, and so is a singlet saddle, pair's complex or molecule with a partly filled d shell, where ωB97X-D3(BJ) finds that lower. Those states were tested for stability only in that functional, from which the others start. The d⁰ molecules of Cr, Ru and Os were tested too, unless a doubt says otherwise, but are taken as open shells only where all four functionals prefer that by 8 kJ/mol or more, since exact exchange favours it. Other singlet molecules are restricted and untested. r²SCAN has no exact exchange, and usually puts barriers too low. Spin–orbit coupling is left out, but for the levels of free O, OH and halogen atoms, which are from separate first-order PBE0 runs in our DFT code.", "thermal_terms": "Ideal gases at 1 bar, of rigid rotors with unscaled harmonic vibrations, each in one conformer. The entropy of modes under about 100 cm⁻¹ is damped by Grimme's formula. All the methods share these terms.", "rates": "Transition-state theory from the free reactants over each saddle, with Eckart's tunnelling. That is in series with their meeting, as hard spheres 5 Å across, and with the products' parting, by detailed balance with such a meeting (or for a single product, with its falling apart at kT/h). They're forward rates, in the limit of high pressure, with any complex in a steady state. An error of 10 kJ/mol changes one eightfold at 300 °C. The shared entropies' error can be tenfold too, and isn't in the spread."}, "known_errors": ["Against measurements on small molecules, ωB97M-V missed three of our five marks. Its reaction enthalpies are off by 7 kJ/mol on average (8%) in 27 cases with no transition metal, which passed, and by 20 (24%) in 14 with one, which missed. Its 16 rates of abstraction are off threefold on average, which passed. Its 12 other rates are off twentyfold, and their changes between like cases by 106%, which missed. The worst are its only two of transition metals: Ti(NMe2)4 with NH3 is ten million times too slow, for no known reason, and Fe(CO)4 with H2, which changes spin, 20,000 times too fast. Its 20 activation energies are off by 7 kJ/mol (42%), which missed. In that order CCSD(T), which lacks that Ti case, is off by 6%, 16%, elevenfold, eightfold and 21%. Four more cases have no calculated rate. Nearly all the rates are of silanes and germanes, and none is of Mo, W, Ru, Rh or Ir, nor of an exchange between centres, a silylation, an addition to an oxo or a transfer of O.", "In 47 random cases with a rate, most of them small, a separate search from other random starts gave one over ten times higher in 1 (2%), by 300,000 times, and over ten times lower in 2.", "DFT refines only the potential's lowest saddle for a stage, unless that fails. "], "molecules": {"Ru(C2H5)Cp(CO)2": {"spin": "singlet", "reacting_bonds": ["Ru–C 2.13 Å, order 0.91"], "charges_e": ["Ru +0.33"], "dipole_D": 2.94, "symmetry_number": 1}, "SiH4": {"spin": "singlet", "reacting_bonds": ["H–Si 1.48 Å, order 0.96"], "dipole_D": 0.0, "symmetry_number": 12}, "Ru(SiH3)Cp(CO)2": {"spin": "singlet", "reacting_bonds": ["Ru–Si 2.36 Å, order 0.90"], "charges_e": ["Ru +0.25"], "dipole_D": 4.08, "symmetry_number": 1}, "C2H6": {"spin": "singlet", "reacting_bonds": ["H–C 1.10 Å, order 0.98"], "dipole_D": 0.0, "symmetry_number": 6}}, "reaction_enthalpy_at_298_K_kJ_mol": {"ωB97M-V": -124.5, "PW6B95-D3(BJ)": -127.5, "PBE0-D3(BJ)": -130.8, "r²SCAN-D4": -121.7, "range": "9.1 kJ/mol, 7% of their mean size", "signs": "agree"}, "of_which_zero_point_kJ_mol": 9.2, "reaction_entropy_at_298_K_J_mol_K": 8.1, "ωB97M-V_reaction_free_energy_at_1_bar_kJ_mol": {"100 °C": -127.6, "200 °C": -128.4, "300 °C": -129.2, "400 °C": -129.9}, "paths": [{"whole_spin": "singlet", "tries": 160, "path": "The lowest found. A lower one may exist.", "stages": [{"imaginary_mode_cm-1": "168i", "enthalpy_over_the_free_reactants_at_298_K_kJ_mol": {"ωB97M-V": 155.8, "PW6B95-D3(BJ)": 150.8, "PBE0-D3(BJ)": 137.9, "r²SCAN-D4": 133.1, "range": "22.7 kJ/mol, 16% of their mean size", "signs": "agree"}, "of_which_zero_point_kJ_mol": 0.7, "entropy_at_298_K_J_mol_K": -142.8, "parting": ["Ru–C 2.18 Å, order 0.79", "H–Si 1.90 Å, order 0.27"], "forming": ["Ru–Si 2.39 Å, order 0.82", "H–C 1.87 Å, order 0.14"], "other_bonds_between_the_two": ["Ru–H 1.57 Å, order 0.58"], "charge_on_the_first_reactants_atoms_e": 0.06, "structure_Å": "Ru 0.00 0.00 0.00; C -0.34 -1.76 1.23; H 0.68 -1.97 1.58; H -0.92 -1.44 2.12; C -0.95 -3.04 0.65; H -0.41 -3.38 -0.25; H -2.01 -2.90 0.36; H -0.92 -3.86 1.38; C 0.60 0.89 2.06; H 0.93 0.03 2.64; C -0.76 1.23 1.74; H -1.65 0.74 2.13; C -0.74 2.61 1.29; H -1.62 3.16 0.96; C 0.57 3.08 1.32; H 0.91 4.05 0.96; C 1.40 2.01 1.74; H 2.49 2.05 1.84; C 0.60 1.59 -1.05; O 0.95 2.41 -1.76; C 0.91 -1.19 -1.12; O 1.47 -1.93 -1.79; Si -1.66 -0.02 -1.72; H -2.79 0.86 -1.35; H -1.08 0.50 -2.99; H -2.23 -1.36 -2.06; H -1.35 -0.80 -0.01"}]}], "rates": {"°C": [100, 200, 300, 400], "log10_rate_constant_cm3_per_molecule_and_s": {"ωB97M-V": [-35.7, -30.9, -27.7, -25.5], "PW6B95-D3(BJ)": [-35.0, -30.3, -27.3, -25.1], "PBE0-D3(BJ)": [-33.2, -28.9, -26.1, -24.1], "r²SCAN-D4": [-32.5, -28.4, -25.7, -23.7], "range": [3.2, 2.5, 2.0, 1.8]}, "ωB97M-V_log10_chance_per_collision": [-26.3, -21.6, -18.4, -16.2], "ωB97M-V_limited_at_300_°C_by": "a saddle", "ωB97M-V_tunnelling_factor_at_the_highest_saddle": [1.0, 1.0, 1.0, 1.0]}, "doubts": ["Some of these results are doubtful; see the notes after them."], "notes_on_the_results": {"doubts": ["On the potential the singlet saddle's descent towards the reactants stops in a strained form, about 152 kJ/mol over them. The way between the two wasn't sought, so the barrier may be higher."]}, "run_times": ["search over shapes, conformers and spins, with the learned potential OrbMol-v2, 4 runs (5 to 22 atoms): 12 to 219 s each on 4 vCPUs (AMD EPYC, Intel Xeon).", "ωB97X-D3(BJ) relaxations and vibrations, and single points in four functionals, in PySCF, 2 runs (19 to 22 atoms): 4,046 to 5,293 s each on 8 vCPUs (AMD EPYC).", "ωB97X-D3(BJ) relaxations and vibrations, and single points in four functionals, in PySCF, 2 runs (5 to 8 atoms): 24 to 34 s each on 4 vCPUs (AMD EPYC).", "search for a reaction's path, with the learned potential OrbMol-v2, 2 runs (27 atoms): 1,235 to 1,942 s each on 16 vCPUs (AMD EPYC).", "ωB97X-D3(BJ) saddle search and vibrations, and single points in four functionals, in PySCF (27 atoms): 3,522 s on 16 vCPUs (AMD EPYC)."]}